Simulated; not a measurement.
{"series": "Diffusion of Li along interfaces of Cu (fcc)", "what_changes": "the liner or cap", "about": "These values are gathered from the members' own records, and the series may have further members that aren't given here. A pair of members is compared in the methods that have both. The methods disagree on it if two put it in opposite orders, each by more than any stated margin, and it's otherwise too close to tell if one is within that margin. Signs are counted likewise. A percentage is null where the mean size is within the margin. Agreement between methods doesn't show that they're right.", "quantities": [{"quantity": "activation energy in the easiest direction, in eV", "methods_and_checks": ["r²SCAN forms and saddles in the DFT code, from a learned potential's search, with the other methods as single points on those structures, scaled to their own lattices. They're at 0 K, with one defect in a small periodic cell. Each activation energy counts from the lowest state in its own cell, so an interface that binds the mover can have a higher one than the crystal and still carry more. H, B, C, N and O were made to travel only as interstitials. Guests weren't tried inside the liner or cap. This sort missed its lab check, of activation energies along wires' interfaces. Differences between liners or caps were off by 0.39 eV, or 128% of their measured size. Real liners and caps are often amorphous, and ours are crystals."], "members": [{"member": "coincidence interface of Cu(111) with N-terminated TiN(111)", "note": "For Li in place of Cu, with one Cu vacancy, at the interface: in its lowest form the two sides have sheared by 0.4 Å, which one defect couldn't do to a wide interface, so its energy depends on the cell's coverage.", "r²SCAN": 0.78, "PBEsol": 0.99, "RPBE": 0.73}, {"member": "coincidence interface of Cu(111) with N-terminated WC-type TaN(0001)", "r²SCAN": 0.94, "PBEsol": 1.08, "RPBE": 0.64}, {"member": "coincidence interface of Cu(111) with Ru(0001)", "note": "This cell has three times the area of our usual one for this interface, in which a defect can join its own image, so other movers' values in that one aren't strictly comparable.", "r²SCAN": 1.66, "PBEsol": 1.79, "RPBE": 1.49}, {"member": "coincidence interface of Cu(111) with Si-terminated 3C-SiC(111)", "r²SCAN": 1.81, "PBEsol": 1.99, "RPBE": 1.54}, {"member": "coincidence interface of Cu(111) with Ta-terminated WC-type TaN(0001)", "note": "For Li in place of Cu, with one Cu vacancy, at the interface: in this narrow cell it can travel through its periodic image, by a closed row of displaced atoms or by leaving a part of itself behind, which is no lone defect's route. Such forms, and the hops whose proposed paths do so, were set aside. ", "r²SCAN": 1.21, "PBEsol": 1.34, "RPBE": 1.06}, {"member": "coincidence interface of Cu(111) with Ti-terminated TiN(111)", "note": "For Li as an interstitial, or on a site beside an interstitial Cu atom, at the interface: in this narrow cell its displaced atoms can form a row that closes on its own image, which is no lone defect. Such forms were set aside, with the hops whose proposed paths pass them, though one such form lies 1.74 eV lower in r²SCAN, at the relaxations' settings. ", "r²SCAN": 1.6, "PBEsol": 1.7, "RPBE": 1.41}, {"member": "coincidence interface of Cu(111) with bcc Ta(110)", "note": "For Li in place of Cu, with one Cu vacancy, at the interface: at its highest point in either direction the two sides have sheared by 0.4 Å, which one defect couldn't do to a wide interface, so that barrier may depend on the cell's width.", "r²SCAN": 1.52, "PBEsol": 1.61, "RPBE": 1.48}, {"member": "coincidence interface of Cu(111) with β-Si3N4(0001)", "note": "For Li as an interstitial, or on a site beside an interstitial Cu atom, at the interface: it probably lies lower just beyond the searched zone, so it may not stay at the interface. For Li as an interstitial, or on a site beside an interstitial Cu atom, at the interface: its highest hop along [-101] moves 3 atoms at once, by 9.9 Å in all, in a cell only 7.6 Å wide, so its barrier may depend on that width.", "r²SCAN": 1.76, "PBEsol": 1.83, "RPBE": 1.45}], "agreement": {"margin": 0.05, "all methods": {"on_each_member's_sign": {"agree": 8, "disagree": 0}, "on_each_pair's_order": {"agree": 20, "disagree": 2, "too_close_to_tell": 6}}, "PBEsol against r²SCAN": {"on_each_member's_sign": {"agree": 8, "disagree": 0}, "on_each_pair's_order": {"agree": 26, "disagree": 0, "too_close_to_tell": 2}, "mean_difference": 0.131, "mean_absolute_difference_as_percent_of_the_mean_size": 9.3, "mean_absolute_difference_in_changes_between_members_as_percent_of_their_mean_size": 12.2}, "RPBE against r²SCAN": {"on_each_member's_sign": {"agree": 8, "disagree": 0}, "on_each_pair's_order": {"agree": 20, "disagree": 2, "too_close_to_tell": 6}, "mean_difference": -0.185, "mean_absolute_difference_as_percent_of_the_mean_size": 13.1, "mean_absolute_difference_in_changes_between_members_as_percent_of_their_mean_size": 27.6}}}, {"quantity": "segregation energy of the lowest state, in eV (negative where it's bound)", "methods_and_checks": ["r²SCAN forms and saddles in the DFT code, from a learned potential's search, with the other methods as single points on those structures, scaled to their own lattices. They're at 0 K, with one defect in a small periodic cell. Each activation energy counts from the lowest state in its own cell, so an interface that binds the mover can have a higher one than the crystal and still carry more. H, B, C, N and O were made to travel only as interstitials. Guests weren't tried inside the liner or cap. This sort missed its lab check, of activation energies along wires' interfaces. Differences between liners or caps were off by 0.39 eV, or 128% of their measured size. Real liners and caps are often amorphous, and ours are crystals."], "members": [{"member": "coincidence interface of Cu(111) with N-terminated TiN(111)", "note": "For Li in place of Cu, with one Cu vacancy, at the interface: in its lowest form the two sides have sheared by 0.4 Å, which one defect couldn't do to a wide interface, so its energy depends on the cell's coverage.", "r²SCAN": -1.11, "PBEsol": -1.05, "RPBE": -1.17}, {"member": "coincidence interface of Cu(111) with N-terminated WC-type TaN(0001)", "r²SCAN": -1.14, "PBEsol": -1.09, "RPBE": -1.04}, {"member": "coincidence interface of Cu(111) with Ru(0001)", "note": "This cell has three times the area of our usual one for this interface, in which a defect can join its own image, so other movers' values in that one aren't strictly comparable.", "r²SCAN": -0.15, "PBEsol": -0.12, "RPBE": -0.1}, {"member": "coincidence interface of Cu(111) with Si-terminated 3C-SiC(111)", "r²SCAN": -0.32, "PBEsol": -0.26, "RPBE": -0.27}, {"member": "coincidence interface of Cu(111) with Ta-terminated WC-type TaN(0001)", "note": "For Li in place of Cu, with one Cu vacancy, at the interface: in this narrow cell it can travel through its periodic image, by a closed row of displaced atoms or by leaving a part of itself behind, which is no lone defect's route. Such forms, and the hops whose proposed paths do so, were set aside. ", "r²SCAN": -0.01, "PBEsol": -0.01, "RPBE": -0.01}, {"member": "coincidence interface of Cu(111) with Ti-terminated TiN(111)", "note": "For Li as an interstitial, or on a site beside an interstitial Cu atom, at the interface: in this narrow cell its displaced atoms can form a row that closes on its own image, which is no lone defect. Such forms were set aside, with the hops whose proposed paths pass them, though one such form lies 1.74 eV lower in r²SCAN, at the relaxations' settings. ", "r²SCAN": 0.02, "PBEsol": 0.02, "RPBE": 0.01}, {"member": "coincidence interface of Cu(111) with bcc Ta(110)", "note": "For Li in place of Cu, with one Cu vacancy, at the interface: at its highest point in either direction the two sides have sheared by 0.4 Å, which one defect couldn't do to a wide interface, so that barrier may depend on the cell's width.", "r²SCAN": -0.01, "PBEsol": -0.01, "RPBE": -0.03}, {"member": "coincidence interface of Cu(111) with β-Si3N4(0001)", "note": "For Li as an interstitial, or on a site beside an interstitial Cu atom, at the interface: it probably lies lower just beyond the searched zone, so it may not stay at the interface. For Li as an interstitial, or on a site beside an interstitial Cu atom, at the interface: its highest hop along [-101] moves 3 atoms at once, by 9.9 Å in all, in a cell only 7.6 Å wide, so its barrier may depend on that width.", "r²SCAN": -0.73, "PBEsol": -0.65, "RPBE": -0.68}], "agreement": {"margin": 0.05, "all methods": {"on_each_member's_sign": {"agree": 5, "disagree": 0, "too_close_to_tell": 3}, "on_each_pair's_order": {"agree": 24, "disagree": 0, "too_close_to_tell": 4}}, "PBEsol against r²SCAN": {"on_each_member's_sign": {"agree": 5, "disagree": 0, "too_close_to_tell": 3}, "on_each_pair's_order": {"agree": 24, "disagree": 0, "too_close_to_tell": 4}, "mean_difference": 0.035, "mean_absolute_difference_as_percent_of_the_mean_size": 8.0, "mean_absolute_difference_in_changes_between_members_as_percent_of_their_mean_size": 6.6}, "RPBE against r²SCAN": {"on_each_member's_sign": {"agree": 5, "disagree": 0, "too_close_to_tell": 3}, "on_each_pair's_order": {"agree": 24, "disagree": 0, "too_close_to_tell": 4}, "mean_difference": 0.02, "mean_absolute_difference_as_percent_of_the_mean_size": 9.7, "mean_absolute_difference_in_changes_between_members_as_percent_of_their_mean_size": 10.7}}}, {"quantity": "activation energy in the easiest direction less the perfect crystal's, in eV", "methods_and_checks": ["r²SCAN forms and saddles in the DFT code, from a learned potential's search, with the other methods as single points on those structures, scaled to their own lattices. They're at 0 K, with one defect in a small periodic cell. Each activation energy counts from the lowest state in its own cell, so an interface that binds the mover can have a higher one than the crystal and still carry more. H, B, C, N and O were made to travel only as interstitials. Guests weren't tried inside the liner or cap. This sort missed its lab check, of activation energies along wires' interfaces. Differences between liners or caps were off by 0.39 eV, or 128% of their measured size. Real liners and caps are often amorphous, and ours are crystals."], "members": [{"member": "coincidence interface of Cu(111) with N-terminated TiN(111)", "note": "For Li in place of Cu, with one Cu vacancy, at the interface: in its lowest form the two sides have sheared by 0.4 Å, which one defect couldn't do to a wide interface, so its energy depends on the cell's coverage.", "r²SCAN": -1.11, "PBEsol": -1.01, "RPBE": -0.9}, {"member": "coincidence interface of Cu(111) with N-terminated WC-type TaN(0001)", "r²SCAN": -0.94, "PBEsol": -0.91, "RPBE": -0.99}, {"member": "coincidence interface of Cu(111) with Ru(0001)", "note": "This cell has three times the area of our usual one for this interface, in which a defect can join its own image, so other movers' values in that one aren't strictly comparable.", "r²SCAN": -0.23, "PBEsol": -0.21, "RPBE": -0.14}, {"member": "coincidence interface of Cu(111) with Si-terminated 3C-SiC(111)", "r²SCAN": -0.08, "PBEsol": 0.0, "RPBE": -0.09}, {"member": "coincidence interface of Cu(111) with Ta-terminated WC-type TaN(0001)", "note": "For Li in place of Cu, with one Cu vacancy, at the interface: in this narrow cell it can travel through its periodic image, by a closed row of displaced atoms or by leaving a part of itself behind, which is no lone defect's route. Such forms, and the hops whose proposed paths do so, were set aside. ", "r²SCAN": -0.67, "PBEsol": -0.66, "RPBE": -0.57}, {"member": "coincidence interface of Cu(111) with Ti-terminated TiN(111)", "note": "For Li as an interstitial, or on a site beside an interstitial Cu atom, at the interface: in this narrow cell its displaced atoms can form a row that closes on its own image, which is no lone defect. Such forms were set aside, with the hops whose proposed paths pass them, though one such form lies 1.74 eV lower in r²SCAN, at the relaxations' settings. ", "r²SCAN": -0.29, "PBEsol": -0.3, "RPBE": -0.22}, {"member": "coincidence interface of Cu(111) with bcc Ta(110)", "note": "For Li in place of Cu, with one Cu vacancy, at the interface: at its highest point in either direction the two sides have sheared by 0.4 Å, which one defect couldn't do to a wide interface, so that barrier may depend on the cell's width.", "r²SCAN": -0.37, "PBEsol": -0.39, "RPBE": -0.15}, {"member": "coincidence interface of Cu(111) with β-Si3N4(0001)", "note": "For Li as an interstitial, or on a site beside an interstitial Cu atom, at the interface: it probably lies lower just beyond the searched zone, so it may not stay at the interface. For Li as an interstitial, or on a site beside an interstitial Cu atom, at the interface: its highest hop along [-101] moves 3 atoms at once, by 9.9 Å in all, in a cell only 7.6 Å wide, so its barrier may depend on that width.", "r²SCAN": -0.13, "PBEsol": -0.17, "RPBE": -0.18}], "agreement": {"margin": 0.05, "all methods": {"on_each_member's_sign": {"agree": 7, "disagree": 0, "too_close_to_tell": 1}, "on_each_pair's_order": {"agree": 20, "disagree": 2, "too_close_to_tell": 6}}, "PBEsol against r²SCAN": {"on_each_member's_sign": {"agree": 7, "disagree": 0, "too_close_to_tell": 1}, "on_each_pair's_order": {"agree": 26, "disagree": 0, "too_close_to_tell": 2}, "mean_difference": 0.0212, "mean_absolute_difference_as_percent_of_the_mean_size": 8.1, "mean_absolute_difference_in_changes_between_members_as_percent_of_their_mean_size": 12.7}, "RPBE against r²SCAN": {"on_each_member's_sign": {"agree": 8, "disagree": 0}, "on_each_pair's_order": {"agree": 20, "disagree": 2, "too_close_to_tell": 6}, "mean_difference": 0.0725, "mean_absolute_difference_as_percent_of_the_mean_size": 20.9, "mean_absolute_difference_in_changes_between_members_as_percent_of_their_mean_size": 28.0}}}, {"quantity": "activation energy of that mover's dilute flux in the easiest direction less the perfect crystal's, in eV (with the segregation energy counted)", "methods_and_checks": ["r²SCAN forms and saddles in the DFT code, from a learned potential's search, with the other methods as single points on those structures, scaled to their own lattices. They're at 0 K, with one defect in a small periodic cell. Each activation energy counts from the lowest state in its own cell, so an interface that binds the mover can have a higher one than the crystal and still carry more. H, B, C, N and O were made to travel only as interstitials. Guests weren't tried inside the liner or cap. This sort missed its lab check, of activation energies along wires' interfaces. Differences between liners or caps were off by 0.39 eV, or 128% of their measured size. Real liners and caps are often amorphous, and ours are crystals."], "members": [{"member": "coincidence interface of Cu(111) with N-terminated TiN(111)", "note": "For Li in place of Cu, with one Cu vacancy, at the interface: in its lowest form the two sides have sheared by 0.4 Å, which one defect couldn't do to a wide interface, so its energy depends on the cell's coverage.", "r²SCAN": -2.22, "PBEsol": -2.06, "RPBE": -2.07}, {"member": "coincidence interface of Cu(111) with N-terminated WC-type TaN(0001)", "r²SCAN": -2.09, "PBEsol": -2.01, "RPBE": -2.03}, {"member": "coincidence interface of Cu(111) with Ru(0001)", "note": "This cell has three times the area of our usual one for this interface, in which a defect can join its own image, so other movers' values in that one aren't strictly comparable.", "r²SCAN": -0.38, "PBEsol": -0.33, "RPBE": -0.24}, {"member": "coincidence interface of Cu(111) with Si-terminated 3C-SiC(111)", "r²SCAN": -0.4, "PBEsol": -0.27, "RPBE": -0.36}, {"member": "coincidence interface of Cu(111) with Ta-terminated WC-type TaN(0001)", "note": "For Li in place of Cu, with one Cu vacancy, at the interface: in this narrow cell it can travel through its periodic image, by a closed row of displaced atoms or by leaving a part of itself behind, which is no lone defect's route. Such forms, and the hops whose proposed paths do so, were set aside. ", "r²SCAN": -0.68, "PBEsol": -0.67, "RPBE": -0.59}, {"member": "coincidence interface of Cu(111) with Ti-terminated TiN(111)", "note": "For Li as an interstitial, or on a site beside an interstitial Cu atom, at the interface: in this narrow cell its displaced atoms can form a row that closes on its own image, which is no lone defect. Such forms were set aside, with the hops whose proposed paths pass them, though one such form lies 1.74 eV lower in r²SCAN, at the relaxations' settings. ", "r²SCAN": -0.27, "PBEsol": -0.28, "RPBE": -0.21}, {"member": "coincidence interface of Cu(111) with bcc Ta(110)", "note": "For Li in place of Cu, with one Cu vacancy, at the interface: at its highest point in either direction the two sides have sheared by 0.4 Å, which one defect couldn't do to a wide interface, so that barrier may depend on the cell's width.", "r²SCAN": -0.38, "PBEsol": -0.4, "RPBE": -0.17}, {"member": "coincidence interface of Cu(111) with β-Si3N4(0001)", "note": "For Li as an interstitial, or on a site beside an interstitial Cu atom, at the interface: it probably lies lower just beyond the searched zone, so it may not stay at the interface. For Li as an interstitial, or on a site beside an interstitial Cu atom, at the interface: its highest hop along [-101] moves 3 atoms at once, by 9.9 Å in all, in a cell only 7.6 Å wide, so its barrier may depend on that width.", "r²SCAN": -0.86, "PBEsol": -0.82, "RPBE": -0.86}], "agreement": {"margin": 0.05, "all methods": {"on_each_member's_sign": {"agree": 8, "disagree": 0}, "on_each_pair's_order": {"agree": 21, "disagree": 3, "too_close_to_tell": 4}}, "PBEsol against r²SCAN": {"on_each_member's_sign": {"agree": 8, "disagree": 0}, "on_each_pair's_order": {"agree": 22, "disagree": 0, "too_close_to_tell": 6}, "mean_difference": 0.055, "mean_absolute_difference_as_percent_of_the_mean_size": 6.9, "mean_absolute_difference_in_changes_between_members_as_percent_of_their_mean_size": 9.1}, "RPBE against r²SCAN": {"on_each_member's_sign": {"agree": 8, "disagree": 0}, "on_each_pair's_order": {"agree": 22, "disagree": 0, "too_close_to_tell": 6}, "mean_difference": 0.0938, "mean_absolute_difference_as_percent_of_the_mean_size": 10.3, "mean_absolute_difference_in_changes_between_members_as_percent_of_their_mean_size": 9.6}}}]}